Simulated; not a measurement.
{"formula": "Li2CaAt4", "space_group": "C2/m", "property": "Bader charges", "method": {"name": "r²SCAN+rVV10, with Bader's analysis of the density", "program": "our DFT code", "known_error": "In our tests on over 100 crystals, our DFT code's and VASP's mean charges of an element differed by 0.01 e in the median, and by about 0.3 e at most, in perchlorates, where our DFT code's match a calculation with all the electrons."}, "notes": ["A Bader charge is not an oxidation state: in a salt it's usually smaller, and in an alloy it also counts how the atoms share the space.", "Our own script averages the atoms' charges, and gives any maximum of the density on a bond between two like atoms of a non-metal or metalloid to those atoms.", "The values leave out spin–orbit coupling.", "The remaining notes are on the crystal's structure and ground state.", "Nearly all the compounds of At from which the hull is built are copies of like elements' compounds, so a missing competing phase is likelier than usual.", "Spin–orbit coupling, left out unless a result names it, is strong in At. In our r²SCAN tests it raised four astatides' formation energies by 0.2 eV per At atom, lowered KAtF₄'s by as much, and narrowed the astatides' gaps by up to 0.9 eV.", "The gap in r²SCAN+rVV10 is typically 20 to 30% too narrow, by our tests.", "With spin–orbit coupling a gap in r²SCAN+rVV10 is usually too narrow, so it needn't be nearer the real one than the gap without."], "caution": "The crystal's structure or ground state is in some doubt; see the notes after the results.", "structure": {"cell": {"a": 16.214, "b": 4.505, "c": 7.605, "beta": 115.75}, "sites": [["Li", "4i", 0.2667, 0, 0.3158], ["Ca", "2a", 0, 0, 0], ["At", "4i", 0.1236, 0, 0.4601], ["At", "4i", 0.3651, 0, 0.0315]], "relaxed_in": "r²SCAN+rVV10", "starting_structure": "a guess, made by putting other elements into another crystal's structure, with its cell estimated from like compounds, by learned potentials and a fit to DFT's volumes"}, "values": {"mean_charges_e": {"Li": 0.9, "Ca": 1.49, "At": -0.82}, "mean_basin_volumes_Å3": {"Li": 4.4, "Ca": 15.0, "At": 56.4}}, "ground_state": {"method": "r²SCAN+rVV10", "program": "our DFT code", "energy_above_hull_meV_per_atom": 26, "magnetic_order": "none"}, "notes_on_the_results": {"notes": ["The remaining notes are on the crystal's structure and ground state.", "The crystal's relaxation moved far from the starting structure.", "The crystal's relaxation began from a learned potential's guess, far from the starting structure, from which it couldn't be completed."]}, "run_times": {"this_property": ["Our DFT code, r²SCAN+rVV10 single point with Bader charges (7 atoms, 160 k-points): 56 s on 4 vCPUs (Intel Xeon)."]}}